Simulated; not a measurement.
{"series": "Adsorption of C4F6 on hydroxylated HfO₂", "what_changes": "its form and face", "about": "These values are gathered from the members' own records, and the series may have further members that aren't given here. A pair of members is compared in the methods that have both. The methods disagree on it if two put it in opposite orders, each by more than any stated margin, and it's otherwise too close to tell if one is within that margin. Signs are counted likewise. A percentage is null where the mean size is within the margin. Agreement between methods doesn't show that they're right.", "quantities": [{"quantity": "adsorption energy, in eV", "methods_and_checks": ["Plane-wave PAW DFT, with one adsorbate in a periodic slab's cell. A learned potential proposed the poses, r²SCAN+rVV10 relaxed the best, and the other functionals took its lowest structure, which they relaxed again on metals and left as it was elsewhere, so another form may be lower in them. Each value is for the lowest structure found in which the adsorbate stays whole, counted from the clean slab and the free adsorbate, and is negative for binding. A member that reacted in every start, or in effect in its lowest structure, is missing. Reactions weren't searched for and no barrier was calculated, so a member with no remark on a lower product may be only metastable too. Members can also differ in their cell, as each one's coverage shows, and unlike surfaces in their slab's thickness and in how fully they're ended."], "members": [{"member": "hydroxylated monoclinic HfO₂(-111), with 2.3 terminal OH and 2.3 bridging OH per nm²", "note": "0.8 per nm²; C bonded to the surface's Hf at 2.37 Å, hydrogen-bonded, with 1 O–H bond of the slab opened; its class is unchecked against measurements", "r²SCAN+rVV10": -1.16, "rev-vdW-DF2": -0.75, "RPBE-D3": -0.37, "HSE06-D3": -1.04, "ωB97M-V": -1.22}, {"member": "hydroxylated monoclinic HfO₂(001), with 7.6 bridging OH per nm²", "note": "0.9 per nm²; C bonded to the surface's Hf at 2.43 Å, hydrogen-bonded; the search also met a lower product of a reaction, at -1.65 eV in r²SCAN+rVV10; its class is unchecked against measurements", "r²SCAN+rVV10": -0.79, "rev-vdW-DF2": -0.37, "RPBE-D3": 0.05, "HSE06-D3": -0.67, "ωB97M-V": -0.85}, {"member": "amorphous HfO₂ with 6.7 OH per nm²", "note": "0.8 per nm²; F partly bonded to the surface's Hf at 2.86 Å, hydrogen-bonded, reaching below the outermost atoms; its class is unchecked against measurements", "r²SCAN+rVV10": -0.86, "rev-vdW-DF2": -0.56, "RPBE-D3": -0.46, "HSE06-D3": -0.7, "ωB97M-V": -0.83}], "agreement": {"margin": 0.05, "all methods": {"on_each_member's_sign": {"agree": 2, "disagree": 0, "too_close_to_tell": 1}, "on_each_pair's_order": {"agree": 1, "disagree": 1, "too_close_to_tell": 1}}, "rev-vdW-DF2 against r²SCAN+rVV10": {"on_each_member's_sign": {"agree": 3, "disagree": 0}, "on_each_pair's_order": {"agree": 3, "disagree": 0}, "mean_difference": 0.377, "mean_absolute_difference_as_percent_of_the_mean_size": 40.2, "mean_absolute_difference_in_changes_between_members_as_percent_of_their_mean_size": 32.4}, "RPBE-D3 against r²SCAN+rVV10": {"on_each_member's_sign": {"agree": 2, "disagree": 0, "too_close_to_tell": 1}, "on_each_pair's_order": {"agree": 2, "disagree": 1}, "mean_difference": 0.677, "mean_absolute_difference_as_percent_of_the_mean_size": 72.2, "mean_absolute_difference_in_changes_between_members_as_percent_of_their_mean_size": 118.9}, "HSE06-D3 against r²SCAN+rVV10": {"on_each_member's_sign": {"agree": 3, "disagree": 0}, "on_each_pair's_order": {"agree": 2, "disagree": 0, "too_close_to_tell": 1}, "mean_difference": 0.133, "mean_absolute_difference_as_percent_of_the_mean_size": 14.2, "mean_absolute_difference_in_changes_between_members_as_percent_of_their_mean_size": 10.8}, "ωB97M-V against r²SCAN+rVV10": {"on_each_member's_sign": {"agree": 3, "disagree": 0}, "on_each_pair's_order": {"agree": 2, "disagree": 0, "too_close_to_tell": 1}, "mean_difference": -0.03, "mean_absolute_difference_as_percent_of_the_mean_size": 5.3, "mean_absolute_difference_in_changes_between_members_as_percent_of_their_mean_size": 24.3}}}]}